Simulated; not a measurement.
{"formula": "Ag3CmS3", "space_group": "R-3", "property": "altermagnetism and spin splitting", "method": {"name": "r²SCAN", "program": "dft", "known_error": "Its classing of a given order agreed with a second analysis for all 137 antiferromagnets in our tests, so it is as sure as the calculated order and structure."}, "notes": ["The values leave out spin–orbit coupling.", "The remaining notes are on the crystal's structure and ground state.", "Nearly all the compounds of Cm from which the hull is built are copies of like elements' compounds, so a missing competing phase is likelier than usual.", "The gap in r²SCAN is typically 20 to 30% too narrow, by our tests.", "r²SCAN can choose the wrong magnetic order, or give one to a crystal that really has none."], "values": {"is_altermagnet": false, "largest_spin_moment_within_a_sphere_μB": 6.67}, "structure": {"cell": {"a": 7.262, "c": 20.298}, "sites": [["Ag", "18f", 0.0047, 0.3153, 0.1238], ["Cm", "6c", 0, 0, 0.3341], ["S", "18f", 0.0028, 0.3546, 0.9239]], "relaxed_in": "r²SCAN", "starting_structure": "a guess, made by putting other elements into another crystal's structure, with its cell estimated from like compounds, by learned potentials and a fit to DFT's volumes"}, "ground_state": {"method": "r²SCAN", "program": "dft", "energy_above_hull_meV_per_atom": 22, "magnetic_order": "antiferromagnetic"}, "notes_on_the_results": {"notes": ["In the calculated order, spins are opposed in all of the Cm–Cm pairs at 4.19 Å. The real crystal's pattern can be another.", "It isn't an altermagnet, since an inversion takes one spin's atoms to the other's, which makes the two spins' bands the same at every k-point. None of the orders that were searched is one."]}}